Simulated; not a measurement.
{"subject": "a clean grain boundary", "material": "Si (diamond)", "boundary": "Σ3 (22-1)/(001)[1-10] asymmetric tilt boundary", "method": "Plane-wave PAW DFT in our DFT code, at 0 K, without vibrations or spin–orbit coupling. The cell is a periodic bicrystal of 156 atoms, with two equivalent boundaries about 18 Å apart. r²SCAN relaxed its atoms (to 0.01 eV/Å, from a shaken start in place of the program's test for saddles) and its third vector, with the other two held at r²SCAN's bulk lattice. The boundary's energy is the bicrystal's excess over the perfect crystal, on the same k-points in the plane. The work of separation is the energy to part one boundary into two faces in the same repeat, so it has no plastic work and no larger reconstruction. The faces are as the cut leaves them, and may keep part of the boundary. r²SCAN relaxed the faces on a coarser mesh, and their energy is on the bicrystal's. The values in HSE06 and PBEsol are single points on r²SCAN's structures, scaled evenly to each method's own bulk volume. The bicrystal's mesh has 5 k-points (3 in HSE06), a Gaussian smearing of 0.01 eV is extrapolated to none, and the smooth cutoff's middle is 450 eV in r²SCAN, 300 eV in HSE06 and 450 eV in PBEsol. The search for lower electronic states was on for these energies.", "search": "Potentials only proposed the structures. 4,664 trials, many with annealing, varied the grains' slide and the boundary's number of atoms, in repeats of up to 2 coincidence cells. Most ran on Tersoff's and Kumagai's potentials for silicon, scaled to this lattice, and the learned potential PET-MAD ranked the best. The first two searches, which were independent, ended on the same energy. r²SCAN relaxed 3 candidates, and this is the lowest that ended soundly, or the simplest within 0.003 J/m² plus 0.7% of it. The cut is the weakest that the potential found among 95 flat and wavy ones, with the two weakest compared in r²SCAN.", "lab_check": "Our energies of semiconductors' boundaries have no lab check, as we found no usable measurement in Si or Ge.", "our_tests": "These are of samples from all our crystals. Of 62 boundaries searched again, about three times as long and from other seeds, 4 fell by 3 to 5% in energy and no other by over 1%. In 30, grains 1.7 times as thick changed the energy by 1.3% on average (at most 6.5%), and the excess volume by 0.03 Å (10% of its mean). Relaxing 13 again, with no symmetry and the program's own tolerances and test for saddles, left 12 within 0.5%, while one grain of the other transformed. On six, VASP's r²SCAN was within 3% of our DFT code's in the work of separation, and in the energy within 4%, or 0.003 J/m² for a twin of 0.02.", "doubts": ["Its work of separation is an upper bound, as a larger repeat or a further search may find a weaker cut."], "geometry": {"disorientation_deg": 60.0, "lower_grain's_directions": {"x": "[1-10]", "y": "[-1-1-4]"}, "r²SCAN_lattice_constants_A": [5.444, 5.444, 5.444], "in_series": ["the misorientation of the (111) twin, on other planes through [1-10], at 54.7° (the plane's inclination to (111))"]}, "boundary_energy_J_m2": {"r²SCAN": 0.642, "HSE06": 0.637, "PBEsol": 0.514}, "work_of_separation_J_m2": {"r²SCAN": 2.59, "HSE06": 2.61, "PBEsol": 2.47}, "agreement": "The methods agree on the sign of the boundary's energy, and span 20% of r²SCAN's value. The methods agree on the sign of the work of separation, and span 5% of r²SCAN's value.", "in_the_RPA": {"method": "The RPA on r²SCAN's orbitals, structure and lattice, with a screening cutoff of 400 eV, beside r²SCAN on the same coarse mesh. Its convergence wasn't tested.", "no_result": "It ran out of memory."}, "r²SCAN_plain_faces": {"about": "r²SCAN relaxed the perfect crystal's slab, 14 Å thick or more and in its smallest repeat, at the flat cut on this plane that the potential found weakest. Where the grains' planes differ, it's the mean of their two slabs. They weren't rebuilt, and here lie well above the faces that the boundary's own cut leaves. The work to those faces is the work of that cleaving less the boundary's energy.", "work_of_cleaving_the_perfect_crystal_J_m2": 4.02, "work_of_separation_to_those_faces_J_m2": 3.37}, "r²SCAN_form": {"about": "A bond joins atoms within 2.95 Å. An atom is disturbed if its nearest shells, of twelve or more atoms, lie, as a root mean square, over a tenth of the shortest bond from their places in either grain. A hole's radius is the distance from its middle to the nearest nucleus. Counts are for one boundary.", "excess_volume_A3_per_A2": 0.1, "repeat_in_coincidence_cells": 2, "repeat's_area_A2": 88.9, "the_boundary's_plane_is": "no mirror or glide plane", "disturbed_atoms_per_nm2": 36.0, "net_bonds_missing_per_nm2": -3.4, "bonds_cut_in_separation_per_nm2": 11.2, "shortest_distances_A": {"bicrystal": {"Si–Si": 2.31}, "bulk": {"Si–Si": 2.36}}, "roomiest_hole's_radius_A": {"bicrystal": 2.93, "bulk": 2.36}}, "r²SCAN_sites": {"about": "The 12 most disturbed of the boundary's unlike sites, and then the bulk's.", "columns": ["element", "height_over_the_boundary_A", "in_each_repeat", "bonds", "shortest_bond_A", "mean_bond_A", "voronoi_volume_A3"], "rows": [["Si", 1.38, 2, 4, 2.38, 2.41, 22.3], ["Si", -1.27, 1, 4, 2.35, 2.38, 21.3], ["Si", -1.41, 1, 4, 2.36, 2.36, 20.2], ["Si", 0.17, 1, 4, 2.31, 2.34, 20.1], ["Si", 0.11, 1, 4, 2.31, 2.34, 19.8], ["Si", -1.17, 1, 5, 2.31, 2.5, 20.0], ["Si", -3.51, 1, 5, 2.31, 2.5, 20.1], ["Si", -1.17, 1, 5, 2.31, 2.5, 19.9], ["Si", -3.5, 1, 5, 2.31, 2.5, 20.2], ["Si", -0.87, 2, 4, 2.35, 2.37, 21.1], ["Si", 2.78, 2, 4, 2.33, 2.35, 20.4], ["Si", 2.64, 2, 4, 2.36, 2.37, 21.2], ["Si", "bulk", null, 4, 2.36, 2.36, 20.2]]}, "band_edges_eV": "None are given. The boundary has a row of atoms with five bonds, whose band may cross the Fermi level between the sampled k-points.", "r²SCAN_other_forms": [{"repeat_in_coincidence_cells": 2, "boundary_energy_J_m2": 0.658, "excess_volume_A3_per_A2": 0.14}, {"repeat_in_coincidence_cells": 2, "boundary_energy_J_m2": 0.674, "excess_volume_A3_per_A2": 0.07}], "r²SCAN_structure": {"about": "The relaxed bicrystal, in Cartesian Å. One boundary lies at z = 17.79, and the other at about 0.", "cell": [[7.699, 0.0, 0.0], [3.85, 11.549, 0.0], [1.926, -1.72, 35.585]], "atoms": ["Si 1.98 3.33 0.75", "Si 5.72 3.33 0.75", "Si 7.70 8.34 1.05", "Si 3.85 8.39 1.05", "Si 7.70 4.59 1.15", "Si 3.85 4.67 1.29", "Si 7.70 0.22 1.85", "Si 3.85 0.19 1.85", "Si 1.94 1.50 2.21", "Si 5.76 1.50 2.21", "Si 9.62 8.59 2.63", "Si 5.78 8.59 2.63", "Si 3.85 9.99 3.38", "Si 7.70 9.98 3.39", "Si 7.70 5.36 3.45", "Si 3.85 5.41 3.54", "Si 9.61 6.67 3.99", "Si 5.79 6.67 3.99", "Si 5.77 2.22 4.48", "Si 1.93 2.22 4.48", "Si 7.70 3.51 4.91", "Si 3.85 3.51 4.93", "Si 11.55 10.63 5.60", "Si 7.70 10.64 5.61", "Si 5.78 0.37 5.96", "Si 1.92 0.37 5.96", "Si 5.78 7.34 6.27", "Si 9.62 7.34 6.27", "Si 3.85 8.60 6.78", "Si 7.70 8.62 6.79", "Si 7.70 4.18 7.20", "Si 3.85 4.17 7.21", "Si 5.78 5.45 7.69", "Si 9.62 5.45 7.69", "Si 1.92 1.01 8.21", "Si 5.78 1.01 8.21", "Si 3.85 2.29 8.62", "Si 7.70 2.30 8.63", "Si 3.85 9.25 9.05", "Si 7.70 9.26 9.05", "Si 5.77 10.54 9.46", "Si 9.63 10.54 9.46", "Si 9.63 6.09 9.99", "Si 5.77 6.09 9.99", "Si 7.70 7.38 10.46", "Si 3.85 7.37 10.48", "Si 3.85 2.93 10.88", "Si 7.70 2.95 10.89", "Si 9.63 4.21 11.40", "Si 5.77 4.21 11.40", "Si 5.78 -0.37 11.72", "Si 1.92 -0.37 11.72", "Si 3.85 0.91 12.07", "Si 7.70 0.92 12.07", "Si 7.70 8.04 12.74", "Si 3.85 8.04 12.76", "Si 9.62 9.33 13.19", "Si 5.78 9.33 13.19", "Si 5.76 4.88 13.69", "Si 9.64 4.88 13.69", "Si 7.70 6.14 14.14", "Si 3.85 6.19 14.23", "Si 3.85 1.57 14.28", "Si 7.70 1.55 14.29", "Si 5.77 2.96 15.04", "Si 9.63 2.96 15.04", "Si 9.61 10.05 15.46", "Si 5.79 10.05 15.46", "Si 3.85 -0.19 15.82", "Si 7.70 -0.22 15.83", "Si 7.70 6.88 16.38", "Si 3.85 6.96 16.53", "Si 7.70 3.16 16.62", "Si 3.85 3.20 16.62", "Si 5.83 8.22 16.92", "Si 9.57 8.22 16.92", "Si 3.85 1.16 17.78", "Si 7.70 1.12 17.79", "Si 7.70 5.08 17.90", "Si 3.85 5.09 17.96", "Si 1.93 1.05 19.13", "Si 5.77 1.05 19.13", "Si 8.93 8.71 19.18", "Si 6.46 8.72 19.18", "Si 9.61 4.97 19.26", "Si 5.79 4.97 19.26", "Si 1.98 -0.91 20.43", "Si 5.72 -0.91 20.43", "Si 9.62 2.98 20.51", "Si 5.78 2.98 20.51", "Si 9.56 6.89 20.57", "Si 5.84 6.89 20.57", "Si 7.70 -0.93 21.76", "Si 3.85 6.91 21.84", "Si 3.85 2.99 21.87", "Si 3.85 -0.84 21.87", "Si 7.70 2.98 21.88", "Si 7.70 6.81 21.99", "Si 7.70 1.01 23.16", "Si 3.85 4.95 23.19", "Si 11.55 8.79 23.23", "Si 3.85 1.07 23.24", "Si 7.70 8.79 23.25", "Si 7.70 4.87 23.29", "Si 9.61 1.05 24.57", "Si 5.79 1.05 24.57", "Si 9.63 8.78 24.59", "Si 5.75 4.91 24.60", "Si 5.77 8.77 24.60", "Si 9.65 4.92 24.60", "Si 9.63 2.98 25.94", "Si 5.77 2.98 25.94", "Si 1.92 -0.86 25.95", "Si 9.63 6.86 25.95", "Si 5.78 -0.86 25.96", "Si 5.77 6.84 25.96", "Si 7.70 2.99 27.30", "Si 3.85 -0.86 27.30", "Si 3.85 2.97 27.31", "Si 7.70 -0.86 27.31", "Si 7.70 6.85 27.32", "Si 11.55 6.85 27.32", "Si 3.83 4.91 28.65", "Si 7.70 1.06 28.66", "Si 7.72 4.92 28.66", "Si 3.85 1.04 28.67", "Si 7.68 8.78 28.69", "Si 11.57 8.78 28.69", "Si 5.77 4.96 29.97", "Si 5.78 1.04 30.00", "Si 9.62 8.76 30.02", "Si 9.62 1.04 30.02", "Si 9.63 4.88 30.06", "Si 5.78 8.82 30.09", "Si 5.78 3.02 31.27", "Si 5.77 6.85 31.38", "Si 5.78 -0.88 31.38", "Si 9.63 6.84 31.39", "Si 9.62 2.92 31.41", "Si 9.62 -0.79 31.50", "Si 3.92 2.94 32.69", "Si 7.63 2.94 32.69", "Si 7.70 6.85 32.75", "Si 11.55 6.85 32.75", "Si 3.90 -0.81 32.82", "Si 7.65 -0.81 32.83", "Si 11.57 4.86 34.00", "Si 7.68 4.86 34.00", "Si 4.54 1.11 34.08", "Si 7.01 1.11 34.08", "Si 7.71 8.78 34.13", "Si 11.54 8.78 34.13", "Si 9.62 4.73 35.30", "Si 5.77 4.75 35.35", "Si 5.78 8.71 35.47", "Si 9.62 8.67 35.48"]}, "notes_on_the_results": {"doubts": ["In r²SCAN, HSE06 and PBEsol the cleaved cell is spin-polarised."]}, "run_times": ["search for the boundary's low forms, on Tersoff's potential for silicon (in LAMMPS) and the learned potential PET-MAD, 2 runs: 736 to 971 s each on 16 vCPUs (AMD EPYC).", "search for the boundary's low forms, on Kumagai's potential for silicon (in LAMMPS) and the learned potential PET-MAD, 2 runs: 744 to 926 s each on 16 vCPUs (AMD EPYC).", "r²SCAN relaxation of the bulk, in our DFT code (2 atoms): 4 s on 16 vCPUs (AMD EPYC).", "r²SCAN relaxation of one form of the boundary, with single points of it and of the perfect crystal, in our DFT code, 3 runs (138 to 156 atoms): 64 to 637 s each on 16 vCPUs (AMD EPYC, Intel Xeon).", "r²SCAN single points of the bicrystal and the perfect crystal, in our DFT code, 3 runs (138 to 156 atoms): 154 to 578 s each on 16 vCPUs (AMD EPYC, Intel Xeon).", "search for the weakest cut, on the learned potential PET-MAD (156 atoms): 189 s on 16 vCPUs (Intel Xeon).", "r²SCAN relaxation and single point of the cleaved cell, in our DFT code, 2 runs (156 atoms): 962 to 3,097 s each on 32 vCPUs (Intel Xeon).", "HSE06 relaxation of the bulk, in our DFT code (2 atoms): 17 s on 16 vCPUs (AMD EPYC).", "HSE06 single points of the bicrystal and the perfect crystal, in our DFT code (156 atoms): 41 s on one H100.", "HSE06 single point of the cleaved cell, in our DFT code (156 atoms): 40 s on one H100.", "PBEsol relaxation of the bulk, in our DFT code (2 atoms): 4 s on 16 vCPUs (AMD EPYC).", "PBEsol single points of the bicrystal and the perfect crystal, in our DFT code (156 atoms): 138 s on 16 vCPUs (Intel Xeon).", "PBEsol single point of the cleaved cell, in our DFT code (156 atoms): 263 s on 32 vCPUs (AMD EPYC).", "search for the perfect crystal's weakest flat cut, on the learned potential PET-MAD (32 atoms): 44 s on 8 vCPUs (AMD EPYC).", "r²SCAN relaxation and single point of the cleaved cell, in our DFT code, 2 runs (12 to 32 atoms): 78 to 555 s each on 8 vCPUs (Intel Xeon).", "r²SCAN and RPA single points of the bicrystal and the perfect crystal, in our DFT code, in which at least one calculation stopped for want of memory: 7,012 s on 32 vCPUs (AMD EPYC)."]}